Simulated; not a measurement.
{"series": "Thermal ALD on C49-TiSi₂(021) from Ti(CH3CH(CH3)O)4", "what_changes": "the co-reactant", "about": "These values are gathered from the members' own records, and the series may have further members that aren't given here. A pair of members is compared in the methods that have both. The methods disagree on it if two put it in opposite orders, each by more than any stated margin, and it's otherwise too close to tell if one is within that margin. Signs are counted likewise. A percentage is null where the mean size is within the margin. Agreement between methods doesn't show that they're right.", "quantities": [{"quantity": "the width of the film's window of self-limited growth up to 400 °C, in K (25 for each temperature in it)", "methods_and_checks": ["Our own mean-field simulations of thermal ALD on one face of the film, every 25 °C from 50 to 650 °C, with rate constants from plane-wave DFT: rev-vdW-DF2's structures and vibrations, and each functional's single points. Doses are 10 Pa of the precursor for 2 s and 100 Pa of each co-reactant for 10 s. optB88-vdW is close kin to rev-vdW-DF2, and RPBE has no dispersion, which can give a molecule a false barrier to landing. The model has only the film's own surface and buries free carbon only where a quantity says so, so it can miss the decomposition that ends a real window. It assumes that by-products never return, so that an uphill cycle can run, that a dose of Si or B limits itself, and that just one layer of a compound film can react in a cycle, and mixes freely. It also assumes that H and a co-reactant's own species don't crowd the precursor's, though in DFT's layers they do. Many windows rest on that, so a note gives rev-vdW-DF2's value with shared crowding where it differs. Each cycle has its own list of steps, whose choice can change a carbon-bearing precursor's growth hundreds of times, and decide whether there is any. A full layer can jam, since a step's products need their whole size in it, which can give a false lack of growth. Growth can be very sensitive to those sizes: making one residue 7% smaller cut one cycle's a hundredfold, and giving fragments that differ only in H their own sizes, in place of one, moved some onsets by over 200 K, in several functionals alike. Growth counts as the film's where it's near its composition, the precursor doesn't go on depositing with its residues, and no one foreign solid stays favoured, with over one atom a nm² of its foreign elements on the face, through all the doses (in unlimited growth, the precursor's) of the last cycle, or of most of the last ones where they swing. One usually is after some dose, so a real film may be impure. Growth doesn't count as self-limited where a longer dose of the precursor, or of a co-reactant with Al or Zn, was found to raise the deposit steeply, to several layers. All four functionals put every checked deposition from a halide, a carbonyl or RuO4 too far uphill, by about half of its enthalpy's mean size, so a lack of growth, or etching, may be false even where they agree. This model missed our pass mark against published processes (70% of each outcome right, and temperatures within 50 K, better than guessing their median and 75% in order). So did an earlier version, whose cases guided its changes. It ran at its own doses, on flat faces, and is fitted to no case, but wasn't built blind to any. Growth counted, self-limited or not, at any temperature that the paper tried, unless one foreign solid stayed favoured. The figures are rev-vdW-DF2's. Its new cases are too few for a pass. Of 6 processes that grew the metal, it grew it in 3, but all of those are just old cases with one more dose. In 6 that grew an oxide or a nitride, it grew no metal, but nothing else either. For 7 precursors, its temperatures of decomposition were a mean 219 K from the published ones (42% of the absolute temperature; +162 K with its sign), or 120 K (23%; +40 K) if their carbon can become graphite, against 85 K for guessing their median. Many of the published ones are only upper bounds, and one is disputed. On the old cases, which are no test of the changes, it grew the metal in 19 of the 24 that did (RPBE in 4, and rev-vdW-DF2 in 2 if every adsorbate crowds every other), and wrongly in 3 of the 11 that didn't. It was off by 78 K (16%; +58 K) in 18 lowest reported temperatures of growth, against 47 K for guessing, and by 267 K (50%; +255 K) in 8 of decomposition, or 126 K (24%; +37 K) with graphite, against 86 K. Temperatures outside 50 to 650 °C count as those ends, and without graphite 9 of the 15 precursors didn't decompose below 650 °C. Most of the processes that grew the metal burn the ligands of Ru, Rh or Ir, and none confirms the model's growth from a chloride, or of a silicide or an aluminide. The model also missed our pass mark on published processes for Co, Cu, Ni, Pt, W and four nitrides, with no silicide or aluminide among them. They were listed beforehand, but the model was then changed after runs on closely related cycles, and a few weren't calculated. In rev-vdW-DF2 it grew the metal in 13 of 15 that did (7 if every adsorbate crowds every other, and 4 in RPBE), though two of those were only a Cu precursor's own decomposition. The count stayed at 13 until more of nitrogen's steps were added, which made it 14, but that came after these results had been seen, so the gain is no test. It grew the metal in just 2 of 12 more that had been set aside as poorer tests. It grew a conducting nitride in 2 of 10 that did, and only from 450 °C. Of 28 that gave an oxide, another nitride or nothing, it wrongly grew the conductor in 11 (4 with that crowding), and nothing in 14. With O₂ or O₃ as the only co-reactant, all 12 processes of Co, Cu, Ni and W really gave oxides, but it gave the metal in 7. It was off by a mean 122 K (23% of the absolute temperature; +89 K with its sign) in 11 lowest reported temperatures of growth, most of all on the nitrides, against 79 K for guessing their median. In 11 temperatures of decomposition, many only bounds and none on Cu or Ni, it was off by 264 K (51%; +264 K), or 135 K (26%; +84 K) with graphite, against 66 K. Those figures count as 650 °C the 2 that didn't grow below that, and the 7 that didn't decompose (1 with graphite)."], "members": [{"member": "Si2Cl6 and then H2", "note": "Any metal from the precursor by itself grows at this compound face's rates, though it would soon cover the face, so such growth may be false. The precursor's carbon has no sink in the model's main runs, so any that stays shuts the face, and limits the growth by assumption. A lack of deposition by the precursor alone, or a window's upper end, is therefore no sign that it's stable. In the other limit, if its carbon can also become graphite with no barrier, which may be too easy, the precursor alone first goes on depositing at 200 °C in rev-vdW-DF2. Only bare C atoms and chains become graphite, so any other fragments can jam the face, and delay that by over 100 K.", "rev-vdW-DF2": 0.0, "r²SCAN+rVV10": 0.0, "optB88-vdW": 0.0, "RPBE": 0.0}, {"member": "Si2H6", "note": "Any metal from the precursor by itself grows at this compound face's rates, though it would soon cover the face, so such growth may be false. The precursor's carbon has no sink in the model's main runs, so any that stays shuts the face, and limits the growth by assumption. A lack of deposition by the precursor alone, or a window's upper end, is therefore no sign that it's stable. In the other limit, if its carbon can also become graphite with no barrier, which may be too easy, the precursor alone first goes on depositing at 200 °C in rev-vdW-DF2. Only bare C atoms and chains become graphite, so any other fragments can jam the face, and delay that by over 100 K.", "rev-vdW-DF2": 0.0, "r²SCAN+rVV10": 0.0, "optB88-vdW": 0.0, "RPBE": 0.0}, {"member": "Si3H8", "note": "Any metal from the precursor by itself grows at this compound face's rates, though it would soon cover the face, so such growth may be false. The precursor's carbon has no sink in the model's main runs, so any that stays shuts the face, and limits the growth by assumption. A lack of deposition by the precursor alone, or a window's upper end, is therefore no sign that it's stable. In the other limit, if its carbon can also become graphite with no barrier, which may be too easy, the precursor alone first goes on depositing at 200 °C in rev-vdW-DF2. Only bare C atoms and chains become graphite, so any other fragments can jam the face, and delay that by over 100 K.", "rev-vdW-DF2": 0.0, "r²SCAN+rVV10": 0.0, "optB88-vdW": 0.0, "RPBE": 0.0}, {"member": "SiCl4 and then H2", "note": "Any metal from the precursor by itself grows at this compound face's rates, though it would soon cover the face, so such growth may be false. The precursor's carbon has no sink in the model's main runs, so any that stays shuts the face, and limits the growth by assumption. A lack of deposition by the precursor alone, or a window's upper end, is therefore no sign that it's stable. In the other limit, if its carbon can also become graphite with no barrier, which may be too easy, the precursor alone first goes on depositing at 200 °C in rev-vdW-DF2. Only bare C atoms and chains become graphite, so any other fragments can jam the face, and delay that by over 100 K.", "rev-vdW-DF2": 0.0, "r²SCAN+rVV10": 0.0, "optB88-vdW": 0.0, "RPBE": 0.0}, {"member": "SiH2Cl2", "note": "Any metal from the precursor by itself grows at this compound face's rates, though it would soon cover the face, so such growth may be false. The precursor's carbon has no sink in the model's main runs, so any that stays shuts the face, and limits the growth by assumption. A lack of deposition by the precursor alone, or a window's upper end, is therefore no sign that it's stable. In the other limit, if its carbon can also become graphite with no barrier, which may be too easy, the precursor alone first goes on depositing at 200 °C in rev-vdW-DF2. Only bare C atoms and chains become graphite, so any other fragments can jam the face, and delay that by over 100 K. ", "rev-vdW-DF2": 0.0, "r²SCAN+rVV10": 0.0, "optB88-vdW": 0.0, "RPBE": 0.0}, {"member": "SiH2I2", "note": "Any metal from the precursor by itself grows at this compound face's rates, though it would soon cover the face, so such growth may be false. The precursor's carbon has no sink in the model's main runs, so any that stays shuts the face, and limits the growth by assumption. A lack of deposition by the precursor alone, or a window's upper end, is therefore no sign that it's stable. In the other limit, if its carbon can also become graphite with no barrier, which may be too easy, the precursor alone first goes on depositing at 200 °C in rev-vdW-DF2. Only bare C atoms and chains become graphite, so any other fragments can jam the face, and delay that by over 100 K. ", "rev-vdW-DF2": 0.0, "r²SCAN+rVV10": 0.0, "optB88-vdW": 0.0, "RPBE": 0.0}, {"member": "SiH3CH3", "note": "Any metal from the precursor by itself grows at this compound face's rates, though it would soon cover the face, so such growth may be false. The precursor's carbon has no sink in the model's main runs, so any that stays shuts the face, and limits the growth by assumption. A lack of deposition by the precursor alone, or a window's upper end, is therefore no sign that it's stable. In the other limit, if its carbon can also become graphite with no barrier, which may be too easy, the precursor alone first goes on depositing at 200 °C in rev-vdW-DF2. Only bare C atoms and chains become graphite, so any other fragments can jam the face, and delay that by over 100 K.", "rev-vdW-DF2": 0.0, "r²SCAN+rVV10": 0.0, "optB88-vdW": 0.0, "RPBE": 0.0}, {"member": "SiH3Cl", "note": "Any metal from the precursor by itself grows at this compound face's rates, though it would soon cover the face, so such growth may be false. The precursor's carbon has no sink in the model's main runs, so any that stays shuts the face, and limits the growth by assumption. A lack of deposition by the precursor alone, or a window's upper end, is therefore no sign that it's stable. In the other limit, if its carbon can also become graphite with no barrier, which may be too easy, the precursor alone first goes on depositing at 200 °C in rev-vdW-DF2. Only bare C atoms and chains become graphite, so any other fragments can jam the face, and delay that by over 100 K. Near or below the simulated amounts of SiCl*, DFT's layers rebuild the face or react, so their saturation is unsure, and a real face may go on reacting.", "rev-vdW-DF2": 0.0, "r²SCAN+rVV10": 0.0, "optB88-vdW": 0.0, "RPBE": 0.0}, {"member": "SiH3N(CH3)2", "note": "Any metal from the precursor by itself grows at this compound face's rates, though it would soon cover the face, so such growth may be false. The precursor's carbon has no sink in the model's main runs, so any that stays shuts the face, and limits the growth by assumption. A lack of deposition by the precursor alone, or a window's upper end, is therefore no sign that it's stable. In the other limit, if its carbon can also become graphite with no barrier, which may be too easy, the precursor alone first goes on depositing at 200 °C in rev-vdW-DF2. Only bare C atoms and chains become graphite, so any other fragments can jam the face, and delay that by over 100 K.", "rev-vdW-DF2": 0.0, "r²SCAN+rVV10": 0.0, "optB88-vdW": 0.0, "RPBE": 0.0}, {"member": "SiH4", "note": "Any metal from the precursor by itself grows at this compound face's rates, though it would soon cover the face, so such growth may be false. The precursor's carbon has no sink in the model's main runs, so any that stays shuts the face, and limits the growth by assumption. A lack of deposition by the precursor alone, or a window's upper end, is therefore no sign that it's stable. In the other limit, if its carbon can also become graphite with no barrier, which may be too easy, the precursor alone first goes on depositing at 200 °C in rev-vdW-DF2. Only bare C atoms and chains become graphite, so any other fragments can jam the face, and delay that by over 100 K.", "rev-vdW-DF2": 0.0, "r²SCAN+rVV10": 0.0, "optB88-vdW": 0.0, "RPBE": 0.0}, {"member": "SiH4 and then H2", "note": "Any metal from the precursor by itself grows at this compound face's rates, though it would soon cover the face, so such growth may be false. The precursor's carbon has no sink in the model's main runs, so any that stays shuts the face, and limits the growth by assumption. A lack of deposition by the precursor alone, or a window's upper end, is therefore no sign that it's stable. In the other limit, if its carbon can also become graphite with no barrier, which may be too easy, the precursor alone first goes on depositing at 200 °C in rev-vdW-DF2. Only bare C atoms and chains become graphite, so any other fragments can jam the face, and delay that by over 100 K.", "rev-vdW-DF2": 0.0, "r²SCAN+rVV10": 0.0, "optB88-vdW": 0.0, "RPBE": 0.0}, {"member": "SiHCl3 and then H2", "note": "Any metal from the precursor by itself grows at this compound face's rates, though it would soon cover the face, so such growth may be false. The precursor's carbon has no sink in the model's main runs, so any that stays shuts the face, and limits the growth by assumption. A lack of deposition by the precursor alone, or a window's upper end, is therefore no sign that it's stable. In the other limit, if its carbon can also become graphite with no barrier, which may be too easy, the precursor alone first goes on depositing at 200 °C in rev-vdW-DF2. Only bare C atoms and chains become graphite, so any other fragments can jam the face, and delay that by over 100 K. Up to 400 °C the film is etched as TiCl4 in only some functionals (325 to 400 °C in rev-vdW-DF2; 375 to 400 °C in optB88-vdW), so that may be their error.", "rev-vdW-DF2": 0.0, "r²SCAN+rVV10": 0.0, "optB88-vdW": 0.0, "RPBE": 0.0}], "agreement": {"margin": 25.0, "all methods but RPBE": {"on_each_member's_sign": {"agree": 0, "disagree": 0, "too_close_to_tell": 12}, "on_each_pair's_order": {"agree": 0, "disagree": 0, "too_close_to_tell": 66}}, "all methods": {"on_each_member's_sign": {"agree": 0, "disagree": 0, "too_close_to_tell": 12}, "on_each_pair's_order": {"agree": 0, "disagree": 0, "too_close_to_tell": 66}}, "r²SCAN+rVV10 against rev-vdW-DF2": {"on_each_member's_sign": {"agree": 0, "disagree": 0, "too_close_to_tell": 12}, "on_each_pair's_order": {"agree": 0, "disagree": 0, "too_close_to_tell": 66}, "mean_difference": 0.0, "mean_absolute_difference_as_percent_of_the_mean_size": null, "mean_absolute_difference_in_changes_between_members_as_percent_of_their_mean_size": null}, "optB88-vdW against rev-vdW-DF2": {"on_each_member's_sign": {"agree": 0, "disagree": 0, "too_close_to_tell": 12}, "on_each_pair's_order": {"agree": 0, "disagree": 0, "too_close_to_tell": 66}, "mean_difference": 0.0, "mean_absolute_difference_as_percent_of_the_mean_size": null, "mean_absolute_difference_in_changes_between_members_as_percent_of_their_mean_size": null}, "RPBE against rev-vdW-DF2": {"on_each_member's_sign": {"agree": 0, "disagree": 0, "too_close_to_tell": 12}, "on_each_pair's_order": {"agree": 0, "disagree": 0, "too_close_to_tell": 66}, "mean_difference": 0.0, "mean_absolute_difference_as_percent_of_the_mean_size": null, "mean_absolute_difference_in_changes_between_members_as_percent_of_their_mean_size": null}}}]}